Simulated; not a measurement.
{"property": "local vibrational modes of a defect", "host": "wurtzite AlN", "formula": "AlN", "defect": "an interstitial N", "symbol": "N_i", "charge": "0", "space_group_of_the_host": "P6_3mc", "series": ["Local modes of an interstitial atom in wurtzite AlN", "Local modes of N_i in wurtzite AlN, by charge", "Local modes of N_i(0) across hosts"], "method": "Every value is calculated by DFT, and not measured, in the plane-wave PAW program VASP 6.6.1, and is in the meta-GGA r²SCAN unless it's under another method's name. The cell has 72 sites, on the lattice of r²SCAN in our DFT code, with one mean-value k-point, a cutoff of 500 eV and the PAW files Al and N_GW_new. Each run began with a rough one in PBEsol. The form and spin that it starts from were the lowest at this charge in HSE06, in a search of many sites, shapes and spins in our DFT code, on an earlier build, in which this charge is stable for some Fermi levels. That leaves out states whose carrier spreads into the host's bands. Such a search misses a lower form in about 4% of cases. r²SCAN relaxed that start, and moved the light atom (N#1) by ±0.02 Å along three axes. The other force constants began as the perfect supercell's in r²SCAN, with guessed springs for new bonds. Those that a local mode needs were then calculated, by further moves along it, until at least 95% of it lay along calculated moves. That analysis is by our own code. To compare methods, the screened hybrid HSE06 and the GGAs PBEsol and RPBE were each set to relax the defect in that cell, and to move it there along the highest of those modes, up to three (only the highest of a degenerate set), allowing for a small change in their shape. All keep that one lattice. Each method's own would change its values. There is no dispersion term, spin–orbit coupling, temperature or zero-point expansion of the lattice.", "lab_check": "For modes of heavier atoms, r²SCAN passed a check against 45 measured lines in semiconductors, with none in an oxide. It found no mode for one. Its harmonic values of the rest were 2.0% off on average and 9% at worst, and its changes between defects in one host were 8% off, with the right sign in 269 of the 270 that were over 3%. HSE06 was about 2% off, and PBEsol and RPBE 3 to 4% too low. Over both H and heavier atoms, 45 isotope shifts were 4.6% off. Most of the measured lines were read in abstracts, reviews and tables, and no mode in a gap of the host's bands was among them.", "known_error": "In 95 defects in oxides, nitrides and other crystals with wide gaps, a cell of about twice this size changed local modes by 0.5% on average and 2.6% at most, but for one that relaxed otherwise. A 2×2×2 k-mesh changed those of about 120 defects by 0.2% on average and 3% at most. Harder PAW files at 950 eV changed 115 defects' modes by 0.5% on average and 7% at most. Moving every atom changed three defects' by at most 0.2%. A mode near a band's edge can count as local in one cell and not in another, and one can be missed if it's weakly localised, above all in a gap, or if it lies mostly on a displaced neighbour. Under 1,000 cm⁻¹ HSE06's values, which come from its forces, are now and then rough. ", "definitions": "A local mode here lies outside the perfect crystal's phonon bands (over 1% above their top, or in a gap and 2.5% clear of them), and has at least 30% of its kinetic energy on the light atoms and their neighbours. The defect's other atoms may have modes of their own, which are given apart, and only where they were calculated and lie over 2% above the bands. The point group is that of the atoms within about 3 Å of the defect, to 0.05 Å. Modes that it makes degenerate are given as one, at their mean, since the cell's shape and its k-points can split them, and can lower the point group too. Wavenumbers are harmonic unless they're called anharmonic, and are for each element's commonest isotope. Whether a mode shows in infrared absorption or Raman scattering isn't calculated. A light atom's force constants and own wavenumbers are with every other atom held, along its three principal axes, and aren't lines of a spectrum. Its quartiles are those of the wavenumbers among which its kinetic energy along that axis is shared once all atoms move. Inside the host's bands these are rough, since they rest mostly on the perfect crystal's force constants, and are no sharp lines. A small v is a vacancy.", "structure_in_r²SCAN": {"shape": "One N lies 0.76 Å from a 4-fold site of N, with 1 N at 1.38 Å and 3 Al at 1.84 to 2.20 Å. Of the host's other atoms, these have drawn apart: N–Al from 1.89 to 2.56 Å and N–Al from 1.89 to 2.55 Å.", "point_group": "Cs", "atoms_Å": {"N#1": "0.000 0.000 0.000", "N#2": "-0.005 -0.824 -1.105", "Al#3": "1.691 0.720 0.037", "Al#4": "-1.696 0.713 0.038", "Al#5": "0.000 -0.322 2.180"}, "largest_force_left_eV/Å": 0.01}, "electrons_in_r²SCAN": {"net_spin_μB": 1, "moments_in_the_atoms'_spheres_μB": {"N#1": 0.18, "N#2": 0.46}, "least_gap_within_one_spin_at_the_k_point_eV": 1.2, "energies_of_other_net_spins_above_it_unrelaxed_eV": {"3 μB": 4.63}}, "top_of_the_host's_phonon_bands_in_r²SCAN": "898 cm⁻¹, from the force constants of a perfect cell of 160 sites. Those lack the long-range field of the longest longitudinal optical waves, which may lie higher, or in a gap. Without that field a gap among the optical bands can also close, and a mode in it then isn't listed.", "local_modes": [{"r²SCAN_wavenumber_cm⁻¹": 1240, "degeneracy": 1, "lies": "38% above the host's phonon bands", "motion": "It mainly stretches N#2–N#1.", "shares_of_its_kinetic_energy": {"N#2": 0.54, "N#1": 0.45}, "moves_for_a_longest_of_1": {"N#1": "0.01 0.58 0.70", "N#2": "-0.01 -0.48 -0.88"}, "changes_of_bonds_with_those_moves": {"N#1–N#2": 1.9, "N#1–Al#3": -0.26, "N#1–Al#4": -0.24, "N#1–Al#5": -0.61}, "direction_of_N#1's_move": "39° from the c axis", "isotopes_in_r²SCAN": [{"change": "¹⁵N in place of ¹⁴N at N#1", "wavenumber_cm⁻¹": 1222, "shift_cm⁻¹": -18.4}, {"change": "¹⁵N in place of ¹⁴N at N#2", "wavenumber_cm⁻¹": 1218, "shift_cm⁻¹": -22.3}], "by_method_cm⁻¹": {"r²SCAN": 1240, "HSE06": 1306, "PBEsol": 1230, "RPBE": 1216}, "methods'_range_as_%_of_their_mean": 7.2}], "light_atoms_in_r²SCAN": [{"atom": "N#1", "neighbours_Å": {"N#2": 1.378, "Al#3": 1.839, "Al#4": 1.84, "Al#5": 2.204}, "principal_axes": [{"axis": "-0.01 -0.65 -0.76", "force_constant_eV/Å²": 40.8, "own_wavenumber_cm⁻¹": 890, "quartiles_cm⁻¹": [350, 700, 1240]}, {"axis": "-1.00 0.00 0.01", "force_constant_eV/Å²": 25.2, "own_wavenumber_cm⁻¹": 700, "quartiles_cm⁻¹": [440, 790, 830]}, {"axis": "0.01 -0.76 0.65", "force_constant_eV/Å²": 9.77, "own_wavenumber_cm⁻¹": 436, "quartiles_cm⁻¹": [350, 400, 440]}]}], "bonds_by_method_Å": {"N#1–N#2": {"r²SCAN": 1.378, "HSE06": 1.363, "PBEsol": 1.376, "RPBE": 1.384}}, "host_crystal": {"primitive_cell_Å": ["3.1071 0.0000 0.0000", "-1.5536 2.6908 0.0000", "0.0000 0.0000 4.9789"], "supercell_matrices": {"72 sites": [[-3, -1, -1], [3, 1, -1], [0, -3, 1]]}}, "run_times": ["r²SCAN relaxation, force constants and local modes, in VASP, in the small cell (73 atoms): 3,500 s on 16 vCPUs (Intel Xeon).", "HSE06 relaxation and displacements, in VASP, in the small cell (73 atoms): 957 s on 32 vCPUs (AMD EPYC).", "PBEsol relaxation and displacements, in VASP, in the small cell (73 atoms): 250 s on 16 vCPUs (AMD EPYC).", "RPBE relaxation and displacements, in VASP, in the small cell (73 atoms): 400 s on 16 vCPUs (AMD EPYC).", "r²SCAN single point at another spin, in VASP, in the small cell (73 atoms): 90 s on 16 vCPUs (AMD EPYC)."]}